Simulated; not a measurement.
{"series": "Adsorption of the compounds MMe3 on Ge(100)-(2×1), with one H on each dimer atom", "what_changes": "the central atom M", "about": "These values are gathered from the members' own records, and the series may have further members that aren't given here. A pair of members is compared in the methods that have both. The methods disagree on it if two put it in opposite orders, each by more than any stated margin, and it's otherwise too close to tell if one is within that margin. Signs are counted likewise. A percentage is null where the mean size is within the margin. Agreement between methods doesn't show that they're right.", "quantities": [{"quantity": "adsorption energy, in eV", "methods_and_checks": ["Plane-wave PAW DFT, with one adsorbate in a periodic slab's cell. A learned potential proposed the poses, r²SCAN+rVV10 relaxed the best, and the other functionals took its lowest structure, which they relaxed again on metals and left as it was elsewhere, so another form may be lower in them. Each value is for the lowest structure found in which the adsorbate stays whole, counted from the clean slab and the free adsorbate, and is negative for binding. A member that reacted in every start, or in effect in its lowest structure, is missing. Reactions weren't searched for and no barrier was calculated, so a member with no remark on a lower product may be only metastable too. Members can also differ in their cell, as each one's coverage shows, and unlike surfaces in their slab's thickness and in how fully they're ended."], "members": [{"member": "AlMe3", "note": "0.8 per nm²; Al partly bonded to the surface's H at 1.98 Å; counted from the monomer, though its vapour can be largely dimers; its class is unchecked against measurements", "r²SCAN+rVV10": -0.58, "rev-vdW-DF2": -0.51, "RPBE-D3": -0.5, "HSE06-D3": -0.71, "ωB97M-V": -0.62}, {"member": "GaMe3", "note": "0.8 per nm²; Ga partly bonded to the surface's H at 2.05 Å; the search also met a lower product of a reaction, at -0.57 eV in r²SCAN+rVV10; its class is unchecked against measurements", "r²SCAN+rVV10": -0.52, "rev-vdW-DF2": -0.45, "RPBE-D3": -0.43, "HSE06-D3": -0.64, "ωB97M-V": -0.56}, {"member": "InMe3", "note": "0.8 per nm²; In partly bonded to the surface's H at 2.21 Å; the search also met a lower product of a reaction, at -0.91 eV in r²SCAN+rVV10; its class is unchecked against measurements", "r²SCAN+rVV10": -0.56, "rev-vdW-DF2": -0.47, "RPBE-D3": -0.45, "HSE06-D3": -0.69, "ωB97M-V": -0.6}], "agreement": {"margin": 0.05, "all methods": {"on_each_member's_sign": {"agree": 3, "disagree": 0}, "on_each_pair's_order": {"agree": 1, "disagree": 0, "too_close_to_tell": 2}}, "rev-vdW-DF2 against r²SCAN+rVV10": {"on_each_member's_sign": {"agree": 3, "disagree": 0}, "on_each_pair's_order": {"agree": 1, "disagree": 0, "too_close_to_tell": 2}, "mean_difference": 0.0767, "mean_absolute_difference_as_percent_of_the_mean_size": 13.9, "mean_absolute_difference_in_changes_between_members_as_percent_of_their_mean_size": null}, "RPBE-D3 against r²SCAN+rVV10": {"on_each_member's_sign": {"agree": 3, "disagree": 0}, "on_each_pair's_order": {"agree": 1, "disagree": 0, "too_close_to_tell": 2}, "mean_difference": 0.0933, "mean_absolute_difference_as_percent_of_the_mean_size": 16.9, "mean_absolute_difference_in_changes_between_members_as_percent_of_their_mean_size": null}, "HSE06-D3 against r²SCAN+rVV10": {"on_each_member's_sign": {"agree": 3, "disagree": 0}, "on_each_pair's_order": {"agree": 1, "disagree": 0, "too_close_to_tell": 2}, "mean_difference": -0.127, "mean_absolute_difference_as_percent_of_the_mean_size": 22.9, "mean_absolute_difference_in_changes_between_members_as_percent_of_their_mean_size": null}, "ωB97M-V against r²SCAN+rVV10": {"on_each_member's_sign": {"agree": 3, "disagree": 0}, "on_each_pair's_order": {"agree": 1, "disagree": 0, "too_close_to_tell": 2}, "mean_difference": -0.04, "mean_absolute_difference_as_percent_of_the_mean_size": 7.2, "mean_absolute_difference_in_changes_between_members_as_percent_of_their_mean_size": null}}}]}